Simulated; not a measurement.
{"material": "P4₂/nmc ZrO₂(100) on Fd-3m Si(100)", "family": "junctions of semiconductors and insulators", "design": {"substrate": "Si", "film": "ZrO2 P4_2/nmc", "fit": 1}, "method": "One abrupt interface between two stoichiometric slabs in vacuum, at 0 K, with the film strained to the substrate. Indices are on the axes of each space group's standard setting. Each crystal was relaxed beforehand in r²SCAN+rVV10 in VASP. The learned potential PET-MAD ranked its faces and endings, and with D3 chose the arrangement, and but for magnetic metals and some other magnets set the film's thinning and inner displacements and each slab's far face, which DFT holds as they are. r²SCAN+rVV10 in our DFT code (PAW, 480 eV, dipole correction) relaxed up to 6 Å on each side of the interface, and the same atoms of each slab alone, for up to three pairs of endings. The values are those of the pair with the highest work of separation less the cost of its two cuts, which is the potential's less what the bare slabs gain in DFT. Band edges are those of the unstrained bulk crystals in HSE06, plus any spin–orbit shift from r²SCAN in VASP, lined up by the atoms' potentials in each slab's middle, and followed to the interface along any field there.", "check_against_measurements": {"summary": "The valence offsets were compared with published measurements on 103 pairs, whatever face was measured, and the conduction offsets on 40, many of them derived from measured gaps. They were 0.91 and 0.93 eV off (root mean square). Half of the valence offsets were within 0.38 eV, but 19 missed by over 1 eV, and the worst by 3.9 eV. Sorted afterwards, those with a face that is said to be made neutral by a partly filled plane, or with a warning of a field, did no better than predicting no change, and those with a gap of over 6 eV were about 1.2 eV off. The work and the dipole are unchecked. About a fifth of the library was added after this comparison: most of its magnets, ordered alloys and semimetals, every crystal of over 24 atoms, and those with Pr, Nd or a noble gas.", "properties": {"valence offset": {"bar": "missed, with a mean error in a change of 0.92 eV, against a bar of 0.35 and 1.76 for predicting no change", "least_change_taken_as_resolved": "0.95 eV"}, "conduction offset": {"bar": "missed, with a mean error in a change of 0.70 eV, against a bar of 0.35 and 1.42 for predicting no change", "least_change_taken_as_resolved": "0.95 eV"}}}, "known_limit": "Our DFT code often warns that a k-mesh, which is shifted off Γ, lacks the crystal's symmetry. For 107 bulk crystals with that warning, the HSE06 gaps were within 0.1 eV of VASP's. Its effect on the slabs is untested.", "warnings": ["Nothing tests how far the two crystals would react in time, or whether this interface could be grown. Other faces, endings or oxygen contents can give very different values."], "substrate": {"formula": "Si", "space_group": "Fd-3m", "lattice_lengths_A": [5.431, 5.431, 5.431], "face": "(100)", "cells_in_the_ending": 1, "outer_planes_before_relaxing": "Si, Si at 1.4 Å, Si at 2.7 Å", "hse06_gap_eV": 1.12, "r2scan_rvv10_gap_without_spin_orbit_coupling_eV": 0.72, "spin_orbit_coupling_included": false, "bare_ionisation_energy_eV": 5.26, "bare_electron_affinity_eV": 4.14}, "film": {"formula": "ZrO2", "space_group": "P4_2/nmc", "lattice_lengths_A": [3.596, 3.596, 5.201], "face": "(100)", "cells_in_the_ending": 1, "outer_planes_before_relaxing": "ZrO₂, ZrO₂ at 1.8 Å", "on_the_relaxed_bare_face": "each element's outermost atom lies at a depth of 0.0 Å for O and 0.4 Å for Zr", "note": "The lattice lengths are the unstrained crystal's, and the bare levels the strained film's.", "hse06_gap_eV": 5.69, "r2scan_rvv10_gap_without_spin_orbit_coupling_eV": 4.58, "spin_orbit_coupling_included": true, "bare_ionisation_energy_eV": 7.35, "bare_electron_affinity_eV": 1.66}, "fit": "3 cells of ZrO₂(100) on 4 of Si(100), with [001] along [001], in 59.0 Å² and 175 atoms; the film is strained by +4.4% and +0.7% in the plane and −1.0% along its normal", "values": {"valence_offset_eV": -3.96, "conduction_offset_eV": 0.61, "work_of_separation_J_per_m2": 1.53, "shortest_distance_across_A": 1.7, "interface_dipole_eV": -1.87, "alignment": "straddling (type I), with the lower conduction edge in Si and the higher valence edge in Si"}, "standard_errors": {}, "definitions": {"valence_offset_eV": "The film's valence edge less the substrate's.", "conduction_offset_eV": "The film's conduction edge less the substrate's.", "work_of_separation_J_per_m2": "The energy to part the interface into two relaxed slabs, with the film still strained.", "shortest_distance_across_A": "The shortest distance between an atom of the substrate and one of the film.", "interface_dipole_eV": "How far joining raises the film's levels against the substrate's, from where a common vacuum level puts them."}, "search": ["the learned potential PET-MAD, with D3's dispersion, relaxed 32 placings, and has a work of separation of 1.64 J/m² for this one", "Si ends, before relaxing and in one cell of its face, in Si, Si at 1.4 Å, Si at 2.7 Å", "ZrO₂ ends, before relaxing and in one cell of its face, in ZrO₂, ZrO₂ at 1.8 Å", "the far face of Si, away from the interface, is capped with hydrogen, which the count of atoms includes"], "other_endings": [], "bonding": "shortest distance across 1.70 Å (O–Si, the film's atom first); contacts within 1.17 times their covalent radii and 0.7 Å of both atoms' shortest: O–Si 3.4 per nm² at 1.70 Å, Zr–Si 3.4 per nm² at 2.73–2.77 Å", "structure": {"cell_A": [[3.84, 3.84, 0.0], [-7.681, 7.681, 0.0], [0.0, 0.0, 56.0]], "symbols": "Si Si Si Si Si Si Si Si Si Si Si Si Si Si Si Si Si H H Si Si Si Si Si Si Si Si Si Si Si Si Si Si Si Si Si H H Si Si Si Si Si Si Si Si Si Si Si Si Si Si Si Si Si H H Si Si Si Si Si Si Si Si Si Si Si Si Si Si Si Si Si H H Zr O O Zr O O Zr O O Zr O O Zr O O Zr O O Zr O O Zr O O Zr O O Zr O O Zr O O Zr O O Zr O O Zr O O Zr O O Zr O O Zr O O Zr O O Zr O O Zr O O Zr O O Zr O O Zr O O Zr O O Zr O O Zr O O Zr O O Zr O O Zr O O Zr O O Zr O O Zr O O Zr O O", "substrate_atoms": 76, "positions_from_the_learned_potential_A": [[-1.92, 6.06, 7.92], [-3.84, 5.74, 9.21], [0.0, 7.66, 10.57], [-1.92, 3.84, 11.93], [-1.92, 5.76, 13.28], [-3.84, 5.76, 14.64], [-3.84, 3.84, 16.0], [-1.92, 3.84, 17.35], [-1.92, 5.76, 18.71], [-3.84, 5.76, 20.07], [-3.84, 3.84, 21.43], [-1.92, 3.84, 22.78], [-1.92, 5.76, 24.14], [-3.84, 5.76, 25.45], [-3.84, 3.92, 26.87], [-1.92, 3.86, 28.25], [-1.18, 5.79, 29.49], [-1.93, 7.53, 7.7], [-1.92, 5.5, 6.55], [-5.76, 6.06, 7.92], [-3.84, 9.58, 9.21], [-3.84, 7.66, 10.57], [-1.92, 7.68, 11.93], [-5.76, 5.76, 13.28], [-3.84, 9.6, 14.64], [-3.84, 7.68, 16.0], [-1.92, 7.68, 17.35], [-5.76, 5.76, 18.71], [-3.84, 9.6, 20.07], [-3.84, 7.68, 21.43], [-1.92, 7.68, 22.78], [-5.76, 5.76, 24.14], [-3.84, 9.59, 25.55], [-3.84, 7.59, 26.86], [-1.92, 7.66, 28.23], [-2.64, 9.55, 29.46], [-5.77, 7.53, 7.7], [-1.92, 9.34, 6.55], [1.92, 2.22, 7.92], [-0.0, 1.9, 9.21], [-3.84, 11.5, 10.57], [-5.76, 7.68, 11.93], [-5.76, 9.6, 13.28], [0.0, 1.92, 14.64], [0.0, 0.0, 16.0], [-5.76, 7.68, 17.35], [-5.76, 9.6, 18.71], [0.0, 1.92, 20.07], [-7.68, 7.68, 21.43], [-5.76, 7.68, 22.78], [-5.76, 9.6, 24.14], [0.0, 1.92, 25.46], [0.0, 0.07, 26.87], [-5.76, 7.66, 28.25], [-5.09, 9.61, 29.46], [1.91, 3.69, 7.7], [-5.76, 9.34, 6.55], [-1.92, 2.22, 7.92], [-0.0, 5.74, 9.21], [0.0, 3.82, 10.57], [1.92, 3.84, 11.93], [1.92, 5.76, 13.28], [0.0, 5.76, 14.64], [0.0, 3.84, 16.0], [1.92, 3.84, 17.35], [-1.92, 1.92, 18.71], [0.0, 5.76, 20.07], [0.0, 3.84, 21.43], [1.92, 3.84, 22.78], [1.92, 5.76, 24.14], [0.0, 5.76, 25.55], [-0.0, 3.77, 26.87], [1.92, 3.84, 28.23], [1.25, 5.74, 29.45], [-1.93, 3.69, 7.7], [1.92, 5.5, 6.55], [-3.91, 5.62, 49.09], [-5.98, 6.11, 49.45], [-4.22, 7.87, 49.4], [-3.22, 8.87, 47.92], [-1.11, 8.43, 47.66], [-2.97, 6.56, 47.58], [-3.52, 6.03, 45.65], [-5.45, 6.65, 45.66], [-3.54, 8.55, 45.83], [-2.8, 9.29, 44.01], [-4.65, 4.89, 44.01], [-2.73, 6.81, 44.01], [-3.46, 6.08, 42.23], [-5.45, 6.64, 42.23], [-3.53, 8.56, 42.23], [-2.8, 9.29, 40.45], [-4.65, 4.89, 40.45], [-2.73, 6.81, 40.45], [-3.46, 6.08, 38.67], [-5.45, 6.64, 38.67], [-3.53, 8.56, 38.67], [-2.8, 9.29, 36.89], [-4.65, 4.89, 36.89], [-2.73, 6.81, 36.89], [-3.52, 6.01, 35.25], [-5.45, 6.66, 35.3], [-3.51, 8.49, 35.07], [-3.15, 8.83, 33.08], [-1.08, 8.57, 33.34], [-2.81, 6.52, 33.34], [-3.86, 5.66, 31.79], [-2.04, 9.48, 31.04], [-4.29, 7.74, 31.7], [-6.47, 8.18, 49.09], [-0.86, 0.99, 49.45], [0.9, 2.75, 49.4], [1.9, 3.75, 47.92], [-3.67, 10.99, 47.66], [-5.53, 9.12, 47.58], [-6.08, 8.59, 45.65], [-0.33, 1.53, 45.66], [1.58, 3.43, 45.83], [2.32, 4.17, 44.01], [-7.21, 7.45, 44.01], [-5.29, 9.37, 44.01], [-6.02, 8.64, 42.23], [-0.33, 1.52, 42.23], [1.59, 3.44, 42.23], [2.32, 4.17, 40.45], [-7.21, 7.45, 40.45], [-5.29, 9.37, 40.45], [-6.02, 8.64, 38.67], [-0.33, 1.52, 38.67], [1.59, 3.44, 38.67], [2.32, 4.17, 36.89], [-7.21, 7.45, 36.89], [-5.29, 9.37, 36.89], [-6.07, 8.56, 35.24], [-0.37, 1.44, 34.98], [1.46, 3.45, 35.08], [2.29, 3.79, 33.22], [-3.31, 10.92, 33.14], [-5.34, 9.27, 33.41], [-6.28, 8.62, 31.72], [-0.64, 0.95, 31.55], [0.88, 2.96, 31.9], [-1.35, 3.06, 49.09], [-3.42, 3.55, 49.45], [-1.66, 5.31, 49.4], [-0.66, 6.31, 47.92], [1.45, 5.87, 47.66], [-0.41, 4.0, 47.58], [-0.96, 3.47, 45.65], [-2.89, 4.09, 45.66], [-0.98, 5.99, 45.83], [-0.24, 6.73, 44.01], [-2.09, 2.33, 44.01], [-0.17, 4.25, 44.01], [-0.9, 3.52, 42.23], [-2.89, 4.08, 42.23], [-0.97, 6.0, 42.23], [-0.24, 6.73, 40.45], [-2.09, 2.33, 40.45], [-0.17, 4.25, 40.45], [-0.9, 3.52, 38.67], [-2.89, 4.08, 38.67], [-0.97, 6.0, 38.67], [-0.24, 6.73, 36.89], [-2.09, 2.33, 36.89], [-0.17, 4.25, 36.89], [-0.95, 3.5, 35.19], [-2.89, 4.07, 35.24], [-0.93, 6.01, 35.1], [-0.61, 6.36, 33.09], [1.44, 5.73, 33.19], [-0.89, 4.26, 33.24], [-1.33, 2.88, 31.74], [-3.32, 3.7, 31.67], [-1.74, 5.82, 31.1]], "relaxed_positions_A": [[-1.92, 6.06, 7.92], [-3.84, 5.74, 9.21], [0.0, 7.66, 10.57], [-1.92, 3.84, 11.93], [-1.92, 5.76, 13.28], [-3.84, 5.76, 14.64], [-3.84, 3.84, 16.0], [-1.92, 3.84, 17.35], [-1.92, 5.76, 18.71], [-3.84, 5.76, 20.07], [-3.84, 3.84, 21.43], [-1.92, 3.84, 22.78], [-1.92, 5.76, 24.14], [-3.84, 5.76, 25.45], [-3.83, 3.93, 26.87], [-1.92, 3.85, 28.26], [-1.17, 5.8, 29.5], [-1.93, 7.53, 7.7], [-1.92, 5.5, 6.55], [-5.76, 6.06, 7.92], [-3.84, 9.58, 9.21], [-3.84, 7.66, 10.57], [-1.92, 7.68, 11.93], [-5.76, 5.76, 13.28], [-3.84, 9.6, 14.64], [-3.84, 7.68, 16.0], [-1.92, 7.68, 17.35], [-5.76, 5.76, 18.71], [-3.84, 9.6, 20.07], [-3.84, 7.68, 21.43], [-1.92, 7.68, 22.78], [-5.76, 5.76, 24.14], [-3.84, 9.6, 25.56], [-3.84, 7.6, 26.87], [-1.92, 7.68, 28.24], [-2.64, 9.57, 29.48], [-5.77, 7.53, 7.7], [-1.92, 9.34, 6.55], [1.92, 2.22, 7.92], [-0.0, 1.9, 9.21], [-3.84, 11.5, 10.57], [-5.76, 7.68, 11.93], [-5.76, 9.6, 13.28], [0.0, 1.92, 14.64], [0.0, 0.0, 16.0], [-5.76, 7.68, 17.35], [-5.76, 9.6, 18.71], [0.0, 1.92, 20.07], [-7.68, 7.68, 21.43], [-5.76, 7.68, 22.78], [-5.76, 9.6, 24.14], [0.0, 1.92, 25.45], [0.01, 0.07, 26.86], [-5.76, 7.69, 28.26], [-5.08, 9.65, 29.45], [1.91, 3.69, 7.7], [-5.76, 9.34, 6.55], [-1.92, 2.22, 7.92], [-0.0, 5.74, 9.21], [0.0, 3.82, 10.57], [1.92, 3.84, 11.93], [1.92, 5.76, 13.28], [0.0, 5.76, 14.64], [0.0, 3.84, 16.0], [1.92, 3.84, 17.35], [-1.92, 1.92, 18.71], [0.0, 5.76, 20.07], [0.0, 3.84, 21.43], [1.92, 3.84, 22.78], [1.92, 5.76, 24.14], [0.0, 5.77, 25.56], [-0.0, 3.78, 26.86], [1.92, 3.85, 28.2], [1.26, 5.74, 29.44], [-1.93, 3.69, 7.7], [1.92, 5.5, 6.55], [-3.96, 5.54, 49.06], [-6.03, 6.03, 49.42], [-4.27, 7.79, 49.36], [-3.27, 8.79, 47.89], [-1.15, 8.35, 47.63], [-3.02, 6.48, 47.54], [-3.57, 5.95, 45.62], [-5.5, 6.57, 45.62], [-3.59, 8.47, 45.8], [-2.85, 9.21, 43.98], [-4.7, 4.81, 43.97], [-2.78, 6.73, 43.98], [-3.51, 6.0, 42.2], [-5.5, 6.56, 42.19], [-3.58, 8.48, 42.2], [-2.85, 9.21, 40.42], [-4.7, 4.81, 40.41], [-2.78, 6.73, 40.42], [-3.51, 6.0, 38.64], [-5.5, 6.56, 38.63], [-3.58, 8.48, 38.64], [-2.85, 9.21, 36.86], [-4.7, 4.81, 36.85], [-2.78, 6.73, 36.86], [-3.55, 5.93, 35.19], [-5.46, 6.6, 35.31], [-3.53, 8.44, 35.05], [-3.15, 8.82, 33.06], [-1.07, 8.6, 33.34], [-2.81, 6.52, 33.32], [-3.85, 5.65, 31.77], [-2.07, 9.51, 31.08], [-4.28, 7.73, 31.68], [-6.52, 8.1, 49.06], [-0.91, 0.91, 49.42], [0.85, 2.67, 49.36], [1.85, 3.67, 47.89], [-3.71, 10.91, 47.63], [-5.58, 9.04, 47.54], [-6.13, 8.51, 45.62], [-0.38, 1.45, 45.62], [1.53, 3.35, 45.8], [2.27, 4.09, 43.98], [-7.26, 7.37, 43.97], [-5.34, 9.29, 43.98], [-6.07, 8.56, 42.2], [-0.38, 1.44, 42.19], [1.54, 3.36, 42.2], [2.27, 4.09, 40.42], [-7.26, 7.37, 40.41], [-5.34, 9.29, 40.42], [-6.07, 8.56, 38.64], [-0.38, 1.44, 38.63], [1.54, 3.36, 38.64], [2.27, 4.09, 36.86], [-7.26, 7.37, 36.85], [-5.34, 9.29, 36.86], [-6.11, 8.48, 35.17], [-0.39, 1.4, 34.98], [1.44, 3.4, 35.05], [2.29, 3.76, 33.2], [-3.31, 10.92, 33.23], [-5.32, 9.25, 33.37], [-6.27, 8.6, 31.66], [-0.64, 0.9, 31.54], [0.88, 2.92, 31.89], [-1.4, 2.98, 49.06], [-3.47, 3.47, 49.42], [-1.71, 5.23, 49.36], [-0.71, 6.23, 47.89], [1.41, 5.79, 47.63], [-0.46, 3.92, 47.54], [-1.01, 3.39, 45.62], [-2.94, 4.01, 45.62], [-1.03, 5.91, 45.8], [-0.29, 6.65, 43.98], [-2.14, 2.25, 43.97], [-0.22, 4.17, 43.98], [-0.95, 3.44, 42.2], [-2.94, 4.0, 42.19], [-1.02, 5.92, 42.2], [-0.29, 6.65, 40.42], [-2.14, 2.25, 40.41], [-0.22, 4.17, 40.42], [-0.95, 3.44, 38.64], [-2.94, 4.0, 38.63], [-1.02, 5.92, 38.64], [-0.29, 6.65, 36.86], [-2.14, 2.25, 36.85], [-0.22, 4.17, 36.86], [-0.98, 3.45, 35.12], [-2.93, 4.0, 35.2], [-0.98, 5.95, 35.08], [-0.6, 6.35, 33.06], [1.45, 5.72, 33.2], [-0.88, 4.25, 33.21], [-1.33, 2.83, 31.72], [-3.3, 3.7, 31.68], [-1.71, 5.86, 31.12]], "largest_force_eV_per_A": 0.077}, "run_times": ["structure search with the learned potential PET-MAD and D3 (175 atoms): 296 s on 16 vCPUs (Intel Xeon).", "r²SCAN+rVV10 potentials and edges of a bulk crystal in our DFT code, 2 runs (2 to 6 atoms): 4 to 5 s each on 16 vCPUs (AMD EPYC, Intel Xeon).", "HSE06 band edges of a bulk crystal in our DFT code, 2 runs (2 to 6 atoms): 6 s each on 16 vCPUs (AMD EPYC, Intel Xeon).", "r²SCAN+rVV10 relaxation of a slab in our DFT code, 3 runs (76 to 175 atoms): 53 to 452 s each on 16 vCPUs (AMD EPYC).", "r²SCAN+rVV10 single point of a slab in our DFT code, 3 runs (76 to 175 atoms): 18 to 99 s each on 16 vCPUs (AMD EPYC, Intel Xeon)."]}